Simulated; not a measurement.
{"formula": "PbBiO2(NO3)", "space_group": "Cm", "property": "orbital make-up of the electronic states", "method": {"name": "r²SCAN+rVV10, with Löwdin's projections of the states", "program": "our DFT code", "known_error": "In our tests on 61 crystals, our DFT code and VASP agreed within 0.05 eV on a centre and 1 point on a share nine times in ten, but another choice of orbitals often changes a share by 10 to 60% of itself, and typically moves a centre by 0.1 eV, or by 0.3 for an early metal's d and 0.7 for a metal's p."}, "notes": ["Our DFT code projects the states on free atoms' orbitals, made orthogonal by Löwdin's method, and our own script averages over energy, so counts and shares are approximate.", "A shell's centre is the mean energy of the middle 80% of its filled states, over all its element's atoms, and its marks are the means around their 10% and 90% points. Its count includes its share of the bonds, so a formally empty shell has one too.", "What a shell has below the lowest energy that is counted, as in the 2s bands of N, O and F, is left out, so its count can be short.", "Energies are from the valence-band top, and states are counted down to −12 eV, or −17 for Pb 6s and Bi 6s. A shell may have gaps between its marks, so its centre is a mean and needn't be a level. Weight in a distant band can pull a mark far out, and the centre too.", "The shares of the highest filled and the lowest empty state are means over any states that are degenerate with them. Those within 0.3 eV can differ, since a flatter band nearby can outweigh that state.", "The rest of the states lies in shells that aren't named, such as most elements' outer s, or in no orbital, as between the atoms.", "These states are calculated without spin–orbit coupling, which would split Bi 6p and Pb 6p.", "The remaining notes are on the crystal's structure and ground state.", "Without spin–orbit coupling, a wide gap in r²SCAN+rVV10 of an oxide of Bi is typically within about 10% of the measured edge of absorption."], "structure": {"cell": {"a": 5.615, "b": 14.439, "c": 5.642, "beta": 90.1}, "sites": [["Pb", "4b", 0, 0.1593, 0], ["Bi", "4b", 0.0099, 0.326, 0.5002], ["N", "2a", -0.0059, 0, 0.4604], ["N", "2a", 0.5212, 0, 0.9575], ["O", "2a", 0.6669, 0, 0.7903], ["O", "2a", 0.826, 0, 0.3154], ["O", "4b", 0.077, 0.0755, 0.533], ["O", "4b", 0.2569, 0.2488, 0.2632], ["O", "4b", 0.2576, 0.2487, 0.7392], ["O", "4b", 0.4492, 0.0757, 0.0401]], "relaxed_in": "r²SCAN+rVV10", "starting_structure": "a guess, made by putting other elements into another crystal's structure, and relaxing or resizing it with learned potentials"}, "values": {"filled_shells": {"Pb 6s": {"electrons_per_atom": 1.8, "centre_eV": -5.36, "lower_mark_eV": -7.8, "upper_mark_eV": -0.7}, "Pb 6p": {"electrons_per_atom": 1.0, "centre_eV": -3.03, "lower_mark_eV": -7.3, "upper_mark_eV": -0.8}, "Bi 6s": {"electrons_per_atom": 1.7, "centre_eV": -8.41, "lower_mark_eV": -10.3, "upper_mark_eV": -1.5}, "Bi 6p": {"electrons_per_atom": 1.4, "centre_eV": -3.39, "lower_mark_eV": -6.2, "upper_mark_eV": -1.2}, "N 2p": {"electrons_per_atom": 1.8, "centre_eV": -8.81, "lower_mark_eV": -9.5, "upper_mark_eV": -7.9}, "O 2p": {"electrons_per_atom": 4.7, "centre_eV": -3.45, "lower_mark_eV": -8.9, "upper_mark_eV": -1.1}}, "shares_within_0.3_eV_of_the_valence_band_top_percent": {"O 2p": 71, "Pb 6s": 14, "Bi 6s": 7, "Pb 6p": 3, "Bi 6p": 2, "the rest": 2}, "shares_within_0.3_eV_of_the_conduction_band_bottom_percent": {"O 2p": 42, "N 2p": 32, "Bi 6p": 11, "Pb 6p": 9, "the rest": 5}, "shares_of_the_highest_filled_state_percent": {"O 2p": 76, "Pb 6s": 11, "Bi 6s": 9, "Bi 6p": 1, "the rest": 2}, "shares_of_the_lowest_empty_state_percent": {"O 2p": 37, "N 2p": 30, "Bi 6p": 17, "Pb 6p": 10, "the rest": 6}}, "ground_state": {"method": "r²SCAN+rVV10", "program": "our DFT code", "energy_above_hull_meV_per_atom": 0, "magnetic_order": "none"}, "run_times": {"this_property": ["Our DFT code, r²SCAN+rVV10 single point with density of states (16 atoms, 5×5×5 k-mesh, 1,210-point k-mesh for the density of states): 51 s on 16 vCPUs (AMD EPYC)."]}}